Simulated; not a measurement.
{"series": "Wet etching by water, helped by NH₃, with 3 further water molecules: Si(OH)₃ bound to N", "what_changes": "the group that leaves", "about": "These values are gathered from the members' own records, and the series may have further members that aren't given here. A pair of members is compared in the methods that have both. The methods disagree on it if two put it in opposite orders, each by more than any stated margin, and it's otherwise too close to tell if one is within that margin. Signs are counted likewise. A percentage is null where the mean size is within the margin. Agreement between methods doesn't show that they're right.", "quantities": [{"quantity": "the free-energy barrier at 25 °C, in kJ/mol, as the largest rise from the separate reactants, their complex or an intermediate", "methods_and_checks": ["Each cluster is a free molecule, whose name gives the bond that breaks after a dash, or as atoms 1 and 2 of its SMILES, and one step's rate isn't a film's etch rate. The functionals' values are def2-TZVPD single points by PySCF 2.15.1, in SMD water unless another continuum is named, on B3LYP-D4's structures, which a learned potential proposed, and with B3LYP-D4's vibrations. Any CCSD(T) is Psi4 1.11's DLPNO, with MP2's correction to the basis limit and ωB97M-V's solvation. The separate reactants are the cluster alone, and the etchant with its waters, each at 1 mol/L but for water, which is pure. Every method's barrier is along the path whose top is the lowest found by ωB97M-V, though it may start from a minimum beside that path, and every method's highest free energy is on that same path, which needn't be the lowest by the other methods. These calculations missed their check against measurements. ωB97M-V's barriers are 13 kJ/mol (17%) off on average for molecules in water, and order 49 of 53 clearly different pairs rightly, but its differences are about as far off as the measured ones are large. Against films' etch rates it's 27 kJ/mol (30%) off for Si, Ge and their compounds, and 44 (54%) too low for metals' oxides. It orders only 24 of 35 clear pairs of films rightly, and wrongly makes nitride faster than silica in dilute HF, and Ge slower than Si in H₂O₂.", "Water's own path also runs in such a bath, so a barrier above water's doesn't mean that this etchant slows the step."], "members": [{"member": "Si(OH)₃–NH₂", "note": "Associative.", "ωB97M-V": 44.3, "PBE0-D3(BJ)": 43.0, "r²SCAN-D4": 34.6, "LC-ωPBE-D3(BJ)": 43.2, "CCSD(T)": 49.8, "ωB97M-V in C-PCM": 53.7}, {"member": "Si(OH)₃–NHSiH₃", "note": "Associative.", "ωB97M-V": 59.1, "PBE0-D3(BJ)": 60.3, "r²SCAN-D4": 55.6, "LC-ωPBE-D3(BJ)": 61.7, "ωB97M-V in C-PCM": 68.6}, {"member": "Si(OH)₃–N(SiH₃)₂", "note": "Associative.", "ωB97M-V": 75.0, "PBE0-D3(BJ)": 70.4, "r²SCAN-D4": 61.0, "LC-ωPBE-D3(BJ)": 71.1, "ωB97M-V in C-PCM": 80.0}, {"member": "Si(OH)₃–NHSi(OH)₃", "note": "Associative.", "ωB97M-V": 59.9, "PBE0-D3(BJ)": 53.1, "r²SCAN-D4": 47.4, "LC-ωPBE-D3(BJ)": 54.8, "ωB97M-V in C-PCM": 67.6}], "agreement": {"margin": 4.0, "all methods": {"on_each_member's_sign": {"agree": 4, "disagree": 0}, "on_each_pair's_order": {"agree": 5, "disagree": 0, "too_close_to_tell": 1}}, "PBE0-D3(BJ) against ωB97M-V": {"on_each_member's_sign": {"agree": 4, "disagree": 0}, "on_each_pair's_order": {"agree": 5, "disagree": 0, "too_close_to_tell": 1}, "mean_difference": -2.87, "mean_absolute_difference_as_percent_of_the_mean_size": 5.8, "mean_absolute_difference_in_changes_between_members_as_percent_of_their_mean_size": 29.4}, "r²SCAN-D4 against ωB97M-V": {"on_each_member's_sign": {"agree": 4, "disagree": 0}, "on_each_pair's_order": {"agree": 5, "disagree": 0, "too_close_to_tell": 1}, "mean_difference": -9.92, "mean_absolute_difference_as_percent_of_the_mean_size": 16.7, "mean_absolute_difference_in_changes_between_members_as_percent_of_their_mean_size": 36.9}, "LC-ωPBE-D3(BJ) against ωB97M-V": {"on_each_member's_sign": {"agree": 4, "disagree": 0}, "on_each_pair's_order": {"agree": 5, "disagree": 0, "too_close_to_tell": 1}, "mean_difference": -1.88, "mean_absolute_difference_as_percent_of_the_mean_size": 5.3, "mean_absolute_difference_in_changes_between_members_as_percent_of_their_mean_size": 27.9}, "ωB97M-V in C-PCM against ωB97M-V": {"on_each_member's_sign": {"agree": 4, "disagree": 0}, "on_each_pair's_order": {"agree": 5, "disagree": 0, "too_close_to_tell": 1}, "mean_difference": 7.9, "mean_absolute_difference_as_percent_of_the_mean_size": 13.3, "mean_absolute_difference_in_changes_between_members_as_percent_of_their_mean_size": 16.4}}}, {"quantity": "the path's highest free energy above the separate reactants at 25 °C, in kJ/mol", "methods_and_checks": ["Each cluster is a free molecule, whose name gives the bond that breaks after a dash, or as atoms 1 and 2 of its SMILES, and one step's rate isn't a film's etch rate. The functionals' values are def2-TZVPD single points by PySCF 2.15.1, in SMD water unless another continuum is named, on B3LYP-D4's structures, which a learned potential proposed, and with B3LYP-D4's vibrations. Any CCSD(T) is Psi4 1.11's DLPNO, with MP2's correction to the basis limit and ωB97M-V's solvation. The separate reactants are the cluster alone, and the etchant with its waters, each at 1 mol/L but for water, which is pure. Every method's barrier is along the path whose top is the lowest found by ωB97M-V, though it may start from a minimum beside that path, and every method's highest free energy is on that same path, which needn't be the lowest by the other methods. These calculations missed their check against measurements. ωB97M-V's barriers are 13 kJ/mol (17%) off on average for molecules in water, and order 49 of 53 clearly different pairs rightly, but its differences are about as far off as the measured ones are large. Against films' etch rates it's 27 kJ/mol (30%) off for Si, Ge and their compounds, and 44 (54%) too low for metals' oxides. It orders only 24 of 35 clear pairs of films rightly, and wrongly makes nitride faster than silica in dilute HF, and Ge slower than Si in H₂O₂.", "Water's own path also runs in such a bath, so a barrier above water's doesn't mean that this etchant slows the step."], "members": [{"member": "Si(OH)₃–NH₂", "ωB97M-V": 44.3, "PBE0-D3(BJ)": 43.0, "r²SCAN-D4": 34.6, "LC-ωPBE-D3(BJ)": 43.2, "CCSD(T)": 49.8, "ωB97M-V in C-PCM": 53.7}, {"member": "Si(OH)₃–NHSiH₃", "ωB97M-V": 59.1, "PBE0-D3(BJ)": 60.3, "r²SCAN-D4": 55.6, "LC-ωPBE-D3(BJ)": 61.7, "ωB97M-V in C-PCM": 68.6}, {"member": "Si(OH)₃–N(SiH₃)₂", "ωB97M-V": 75.0, "PBE0-D3(BJ)": 70.4, "r²SCAN-D4": 59.6, "LC-ωPBE-D3(BJ)": 71.1, "ωB97M-V in C-PCM": 80.0}, {"member": "Si(OH)₃–NHSi(OH)₃", "ωB97M-V": 59.9, "PBE0-D3(BJ)": 53.1, "r²SCAN-D4": 44.8, "LC-ωPBE-D3(BJ)": 54.8, "ωB97M-V in C-PCM": 67.6}], "agreement": {"margin": 4.0, "all methods": {"on_each_member's_sign": {"agree": 4, "disagree": 0}, "on_each_pair's_order": {"agree": 4, "disagree": 0, "too_close_to_tell": 2}}, "PBE0-D3(BJ) against ωB97M-V": {"on_each_member's_sign": {"agree": 4, "disagree": 0}, "on_each_pair's_order": {"agree": 5, "disagree": 0, "too_close_to_tell": 1}, "mean_difference": -2.87, "mean_absolute_difference_as_percent_of_the_mean_size": 5.8, "mean_absolute_difference_in_changes_between_members_as_percent_of_their_mean_size": 29.4}, "r²SCAN-D4 against ωB97M-V": {"on_each_member's_sign": {"agree": 4, "disagree": 0}, "on_each_pair's_order": {"agree": 4, "disagree": 0, "too_close_to_tell": 2}, "mean_difference": -10.9, "mean_absolute_difference_as_percent_of_the_mean_size": 18.3, "mean_absolute_difference_in_changes_between_members_as_percent_of_their_mean_size": 44.2}, "LC-ωPBE-D3(BJ) against ωB97M-V": {"on_each_member's_sign": {"agree": 4, "disagree": 0}, "on_each_pair's_order": {"agree": 5, "disagree": 0, "too_close_to_tell": 1}, "mean_difference": -1.88, "mean_absolute_difference_as_percent_of_the_mean_size": 5.3, "mean_absolute_difference_in_changes_between_members_as_percent_of_their_mean_size": 27.9}, "ωB97M-V in C-PCM against ωB97M-V": {"on_each_member's_sign": {"agree": 4, "disagree": 0}, "on_each_pair's_order": {"agree": 5, "disagree": 0, "too_close_to_tell": 1}, "mean_difference": 7.9, "mean_absolute_difference_as_percent_of_the_mean_size": 13.3, "mean_absolute_difference_in_changes_between_members_as_percent_of_their_mean_size": 16.4}}}]}